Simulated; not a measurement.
{"formula": "As3Se4", "space_group": "R-3m", "property": "phonon spectrum", "method": {"name": "harmonic phonons by finite displacements in r²SCAN+rVV10", "program": "Our DFT code for the forces and phonopy 4.13 for the interpolation, with our own scripts for the force constants and sums", "known_error": "In our tests of r²SCAN, 11 of 136 crystals with a measured structure had an imaginary mode, and in 7 crystals whose lowest mode was at 20i to 73i cm⁻¹, VASP's lay within 9 cm⁻¹ of it."}, "notes": ["The force constants are from frozen waves at 8 distinct wavevectors, on a superlattice that is at least 15 Å across.", "The electrons are smeared by 0.15 eV, which weakens any anomaly that comes from the Fermi surface.", "The zone's boundary is listed only where a wave doubles the cell.", "In a metal an imaginary mode can depend on the functional: in our test on a compound without moments, one of about 70i cm⁻¹ in r²SCAN was a real 75 in PBEsol.", "The k-points can move a metal's low modes far: in our tests a denser mesh raised one by half in one metal, and made a large imaginary one real in another.", "The dispersion's lines are in the reciprocal axes of the conventional cell, and run from Γ up to the wave that doubles the primitive cell. A point with * is interpolated, which is least sure for the lowest branches, and can make a real mode imaginary. A mode with * that lies below the lowest calculated one may be the interpolation's own error.", "A negative frequency is an imaginary one.", "Wavevectors q are in the reciprocal axes of the conventional cell."], "caution": "Some of these results are doubtful; see the notes after them.", "structure": {"cell": {"a": 3.91, "c": 36.038}, "sites": [["As", "3a", 0, 0, 0], ["As", "6c", 0, 0, 0.4248], ["Se", "6c", 0, 0, 0.1281], ["Se", "6c", 0, 0, 0.2909]], "relaxed_in": "r²SCAN+rVV10", "starting_structure": "a guess, made by putting other elements into another crystal's structure, and relaxing or resizing it with learned potentials"}, "values": {"has_imaginary_modes": true, "most_imaginary_frequency_cm-1": -98, "most_imaginary_at": "q = (1/4, 0, 1)", "highest_frequency_cm-1": 212, "optical_frequencies_at_gamma_cm-1": [-75, -75, 51, 51, 52, 52, 68, 74, 74, 104, 124, 124, 137, 137, 146, 170, 197, 212], "frequencies_at_zone_boundary_cm-1": {"q = (0, 1/2, 1)": [-94, -66, 43, 45, 75, 75, 78, 86, 89, 92, 103, 108, 112, 118, 128, 132, 132, 145, 155, 180, 202], "q = (1/2, 0, 1/2)": [-89, -75, 43, 44, 73, 74, 84, 84, 86, 90, 107, 108, 112, 116, 129, 131, 132, 145, 156, 180, 203], "q = (0, 0, 3/2)": [-87, -87, 16, 16, 26, 46, 46, 57, 69, 69, 92, 92, 108, 123, 123, 136, 136, 153, 167, 201, 211]}, "dispersion_cm-1": {"(ζ, 0, 0)": {"ζ = 0": [-75, -75, 0, 0, 0, 51, 51, 52, 52, 68, 74, 74, 104, 124, 124, 137, 137, 146, 170, 197, 212], "ζ = 3/8*": [-90, -61, -24, 30, 64, 67, 73, 82, 87, 88, 94, 105, 111, 124, 130, 133, 143, 153, 163, 183, 199], "ζ = 5/8*": [-104, -46, -18, 34, 66, 70, 75, 76, 87, 88, 100, 101, 110, 124, 130, 131, 142, 155, 163, 181, 200], "ζ = 3/4": [-98, -59, -8, 28, 43, 54, 69, 71, 80, 83, 94, 102, 112, 115, 132, 135, 160, 165, 168, 184, 190], "ζ = 9/8*": [-70, -69, -9, 19, 30, 35, 53, 61, 65, 81, 84, 96, 107, 123, 130, 135, 135, 158, 168, 195, 203], "ζ = 3/2": [-94, -66, 43, 45, 75, 75, 78, 86, 89, 92, 103, 108, 112, 118, 128, 132, 132, 145, 155, 180, 202]}, "(ζ, ζ, 0)": {"ζ = 0": [-75, -75, 0, 0, 0, 51, 51, 52, 52, 68, 74, 74, 104, 124, 124, 137, 137, 146, 170, 197, 212], "ζ = 1/6*": [-76, -54, -39, -17, 42, 62, 69, 73, 81, 96, 97, 105, 115, 116, 125, 134, 160, 168, 173, 178, 180], "ζ = 1/4": [-81, -51, 25, 58, 65, 78, 82, 89, 90, 97, 105, 106, 118, 121, 137, 137, 151, 155, 164, 172, 181], "ζ = 1/3*": [-81, -80, 58, 61, 71, 71, 83, 90, 95, 97, 110, 118, 129, 130, 145, 147, 147, 150, 150, 171, 176], "ζ = 1/2": [-94, -66, 43, 45, 75, 75, 78, 86, 89, 92, 103, 108, 112, 118, 128, 132, 132, 145, 155, 180, 202]}, "(0, 0, ζ)": {"ζ = 0": [-75, -75, 0, 0, 0, 51, 51, 52, 52, 68, 74, 74, 104, 124, 124, 137, 137, 146, 170, 197, 212], "ζ = 3/8*": [-78, -78, 8, 8, 9, 48, 48, 60, 60, 67, 75, 75, 104, 124, 124, 137, 137, 147, 170, 198, 212], "ζ = 3/4*": [-83, -83, 12, 12, 17, 47, 47, 63, 67, 67, 81, 81, 106, 124, 124, 137, 137, 149, 169, 199, 212], "ζ = 9/8*": [-86, -86, 15, 15, 23, 46, 46, 59, 69, 69, 89, 89, 107, 123, 123, 137, 137, 152, 167, 200, 211], "ζ = 3/2": [-87, -87, 16, 16, 26, 46, 46, 57, 69, 69, 92, 92, 108, 123, 123, 136, 136, 153, 167, 201, 211]}}, "density_of_states": {"bin_width_cm-1": 20, "percent_of_modes": [1, 3, 6, 12, 14, 13, 14, 9, 8, 6, 1], "percent_imaginary": 12.8}, "mean_frequency_cm-1": null, "zero_point_energy_meV_per_atom": null, "vibrational_entropy_J_per_K_mol_atoms": null, "isochoric_heat_capacity_J_per_K_mol_atoms": null}, "ground_state": {"method": "r²SCAN+rVV10", "program": "our DFT code", "energy_above_hull_meV_per_atom": 133, "magnetic_order": "none"}, "notes_on_the_results": {"notes": ["The imaginary modes weren't calculated again with more k-points, although too few can make one where the bands are steep.", "There are imaginary modes at 8 of the 8 wavevectors that were calculated. The lowest calculated mode is 98i cm⁻¹ at q = (1/4, 0, 1). It has 55% of its kinetic energy on As and 45% on Se, and moves the atoms mostly perpendicular to c. As moves furthest. So the crystal, as calculated, would distort at 0 K, unless zero-point motion prevents it. Heat can make such a structure stable, which harmonic phonons can't show.", "The sums over the modes don't count as values, since they need every mode to be real. With every imaginary mode, which is 12.8% of all, taken as a real one of the same size, the sums over the zone give a mean frequency of 105 cm⁻¹, a zero-point energy of 19.5 meV per atom, and at 298 K an entropy of 45.3 and a heat capacity of 24.3 J/(K·mol of atoms)."]}, "run_times": {"this_property": ["Our DFT code, r²SCAN+rVV10 single point (7 atoms, 800 k-points): 35 s on 4 vCPUs (Intel Xeon).", "Our DFT code, r²SCAN+rVV10 single point, 54 runs: from 17 s (7 atoms, 800 k-points) to 7.0 min (28 atoms, 200 k-points) on 16 vCPUs, summing to 90 min.", "phonopy, phonon spectrum and thermal properties from given force constants (7 atoms): 1 s on 4 vCPUs (AMD EPYC).", "phonopy, phonon density of states from given force constants (7 atoms): 1 s on 4 vCPUs (AMD EPYC).", "phonopy, phonon dispersion from given force constants (7 atoms): 1 s on 4 vCPUs (AMD EPYC).", "Together these used 24 vCPU-hours."]}}